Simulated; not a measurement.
{"formula": "Ti3NbMn8", "space_group": "P3m1", "property": "plasma frequency and Fermi velocity", "method": {"name": "r²SCAN", "program": "The DFT code and BoltzTraP2 26.3.1", "known_error": "In our tests on 28 metals, its plasma frequencies missed the measured ones by 13% in the median and were mostly too high, most of all in the magnets Fe and FeSn, at 1.7 and 2.6 times the measured."}, "notes": ["BoltzTraP2 interpolated the bands from 1220 irreducible k-points. The sums over the Fermi surface are at 300 K, without spin–orbit coupling, averaged over magnetic domains. The plasma frequency is Drude's, unscreened. All electrons are taken to have one mean free path λ, which isn't calculated. Correlations that make electrons heavier are left out.", "These are the figures of the magnetic order that is given, and can change much with that order.", "The remaining notes are on the crystal's structure and ground state.", "A non-collinear magnetic order, of which none was calculated, may be lower.", "r²SCAN can give a metal moments that are too large, or that the real one lacks, and can choose the wrong order."], "caution": "The crystal's structure or ground state is in some doubt; see the notes after the results.", "values": {"plasma_frequency_eV": 1.67, "rms_fermi_velocity_1e5_m_per_s": 1.79, "resistivity_times_mean_free_path_1e-16_ohm_m2": 33.5, "lowest_plasma_frequency_eV": 1.21, "highest_plasma_frequency_eV": 2.34, "resistivity_times_mean_free_path_along_best_axis_1e-16_ohm_m2": 17.9, "resistivity_times_mean_free_path_along_worst_axis_1e-16_ohm_m2": 59.4}, "structure": {"cell": {"a": 5.003, "c": 7.944}, "sites": [["Ti", "1a", 0, 0, 0], ["Ti", "1a", 0, 0, 0.3595], ["Ti", "1b", "1/3", "2/3", 0.4962], ["Nb", "1b", "1/3", "2/3", 0.8579], ["Mn", "1c", "2/3", "1/3", 0.4291], ["Mn", "1c", "2/3", "1/3", 0.9293], ["Mn", "3d", 0.4948, 0.5052, 0.1796], ["Mn", "3d", 0.8386, 0.1614, 0.6776]], "relaxed_in": "r²SCAN", "starting_structure": "a guess, made by putting other elements into another crystal's structure, and relaxing or resizing it with learned potentials"}, "ground_state": {"method": "r²SCAN", "program": "dft", "energy_above_hull_meV_per_atom": 0, "magnetic_order": "antiferromagnetic"}, "notes_on_the_results": {"notes": ["The plasma frequency is 1.21 eV in the ab plane and 2.34 along c, with a root mean square of 1.67. On their own k-mesh, these sums have 0.48 states per eV and atom at the Fermi level.", "The resistivity times λ is 59.4 × 10⁻¹⁶ Ω m² in the ab plane and 17.9 along c, with a harmonic mean of 33.5.", "The remaining notes are on the crystal's structure and ground state.", "In its magnetic order, a distortion strains the crystal by up to 1.5% and shifts atoms by up to 0.10 Å, which is averaged out in the structure that is given."]}, "run_times": {"this_property": ["r²SCAN single point with band energies, 15 runs (24 atoms, 240 k-points, spin-polarised): from 1.8 min (bands at 70 k-points) to 4.8 min (bands at 244 k-points) on 16 vCPUs (AMD EPYC), summing to 56 min.", "BoltzTraP2, band interpolation and Boltzmann transport, 4 runs (24 atoms, 26 bands): from 6 s (70 irreducible k-points) to 13 s (1,220 irreducible k-points) on 4 vCPUs (AMD EPYC), summing to 35 s.", "Together these used 15 vCPU-hours."]}}